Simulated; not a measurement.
{"series": "Core-level shifts of the host's atoms around a guest on a site of Ga next to Si on a site of Ga in β-Ga₂O₃", "what_changes": "the guest and the charge, and with them at times the shape or the kind of site", "about": "These values are gathered from the members' own records, and the series may have further members that aren't given here. A pair of members is compared in the methods that have both. The methods disagree on it if two put it in opposite orders, each by more than any stated margin, and it's otherwise too close to tell if one is within that margin. Signs are counted likewise. A percentage is null where the mean size is within the margin. Agreement between methods doesn't show that they're right.", "quantities": [{"quantity": "the O 1s shift of any O that is bonded to H, or else of the defect's own O, or else of the one whose bonds it changes most, or if our count of bonds finds none, of the one within 5.5 Å that has the largest initial-state shift, against its own site in the perfect crystal (or, if it's on none, the mean of the sites), in eV", "methods_and_checks": ["Each is a ΔSCF shift in VASP, with a whole core hole, on r²SCAN's structure in a cell of 170 sites, and is positive for a higher binding energy. A small v is a vacancy. This method missed its lab check: r²SCAN's shifts of hosts' atoms were a mean 56% off those measured for the same bonds at surfaces, at interfaces and in films, mostly too large at charged defects and too small at neutral ones, and its shifts of guests were 89% off. That of Si–H in silicon had the wrong sign, and no metal's line was checked."], "members": [{"member": "Al_Ga–Si_Ga(+1)", "note": "The O is on or near a site of its own, 1.7 Å from the nearest part of the defect, and has 1 Si at 1.66 Å and 1 Al at 2.00 Å. The site of Ga that holds Al is of kind 2 of 2, which has 6 O at 1.94 to 2.07 Å in the perfect crystal. The site of Ga that holds Si is of kind 1 of 2, which has 4 O at 1.84 to 1.87 Å in the perfect crystal.", "r²SCAN": 0.77, "HSE06": 0.75, "PBEsol": 0.68}, {"member": "Be_Ga–Si_Ga(0)", "note": "The O is on or near a site of its own, 1.6 Å from the nearest part of the defect, and has 1 Si at 1.64 Å, 1 Be at 1.78 Å and 1 Ga at 2.02 Å. The site of Ga that holds Be is of kind 1 of 2, which has 4 O at 1.84 to 1.87 Å in the perfect crystal. The site of Ga that holds Si is of kind 1 of 2, which has 4 O at 1.84 to 1.87 Å in the perfect crystal.", "r²SCAN": 0.31, "HSE06": 0.27, "PBEsol": 0.26}, {"member": "Ca_Ga–Si_Ga(0)", "note": "The O is on or near a site of its own, 1.6 Å from the nearest part of the defect, and has 1 Si at 1.61 Å, 1 Ga at 1.85 Å and 1 Ca at 2.23 Å. The site of Ga that holds Ca is of kind 2 of 2, which has 6 O at 1.94 to 2.07 Å in the perfect crystal. The site of Ga that holds Si is of kind 1 of 2, which has 4 O at 1.84 to 1.87 Å in the perfect crystal.", "r²SCAN": 0.46, "HSE06": 0.45, "PBEsol": 0.4}, {"member": "In_Ga–Si_Ga(+1)", "note": "The O is on or near a site of its own, 1.6 Å from the nearest part of the defect, and has 1 Si at 1.64 Å, 1 Ga at 1.88 Å and 1 In at 2.16 Å. The site of Ga that holds In is of kind 2 of 2, which has 6 O at 1.94 to 2.07 Å in the perfect crystal. The site of Ga that holds Si is of kind 1 of 2, which has 4 O at 1.84 to 1.87 Å in the perfect crystal.", "r²SCAN": 1.16, "HSE06": 1.17, "PBEsol": 1.07}, {"member": "Li_Ga–Si_Ga(-1)", "note": "The O is on or near a site of its own, 1.7 Å from the nearest part of the defect, and has 1 Si at 1.68 Å and 2 Ga at 2.05 to 2.22 Å. The site of Ga that holds Si is of kind 1 of 2, which has 4 O at 1.84 to 1.87 Å in the perfect crystal. The site of Ga that holds Li is of kind 2 of 2, which has 6 O at 1.94 to 2.07 Å in the perfect crystal.", "r²SCAN": 0.18, "HSE06": 0.17, "PBEsol": 0.09}, {"member": "Mg_Ga–Si_Ga(0)", "note": "The O is on or near a site of its own, 1.6 Å from the nearest part of the defect, and has 1 Si at 1.63 Å, 1 Ga at 1.87 Å and 1 Mg at 2.09 Å. The site of Ga that holds Mg is of kind 2 of 2, which has 6 O at 1.94 to 2.07 Å in the perfect crystal. The site of Ga that holds Si is of kind 1 of 2, which has 4 O at 1.84 to 1.87 Å in the perfect crystal. Another O's initial-state shift in r²SCAN is the other way, -0.76 eV against this one's +0.10.", "r²SCAN": 0.57, "HSE06": 0.55, "PBEsol": 0.5}], "agreement": {"margin": 0.1, "all methods": {"on_each_member's_sign": {"agree": 5, "disagree": 0, "too_close_to_tell": 1}, "on_each_pair's_order": {"agree": 13, "disagree": 0, "too_close_to_tell": 2}}, "HSE06 against r²SCAN": {"on_each_member's_sign": {"agree": 6, "disagree": 0}, "on_each_pair's_order": {"agree": 13, "disagree": 0, "too_close_to_tell": 2}, "mean_difference": -0.015, "mean_absolute_difference_as_percent_of_the_mean_size": 3.2, "mean_absolute_difference_in_changes_between_members_as_percent_of_their_mean_size": 4.5}, "PBEsol against r²SCAN": {"on_each_member's_sign": {"agree": 5, "disagree": 0, "too_close_to_tell": 1}, "on_each_pair's_order": {"agree": 14, "disagree": 0, "too_close_to_tell": 1}, "mean_difference": -0.075, "mean_absolute_difference_as_percent_of_the_mean_size": 13.0, "mean_absolute_difference_in_changes_between_members_as_percent_of_their_mean_size": 4.9}}}]}